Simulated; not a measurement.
{"property": "nucleation of a metal on a surface: a small cluster, flat against heaped", "metal": "Cu", "atoms": 2, "substrate": "hydroxylated monoclinic HfO₂(-111), with 2.3 terminal OH and 2.3 bridging OH per nm²", "series": ["Cu clusters on hydroxylated monoclinic HfO₂(-111), with 2.3 terminal OH and 2.3 bridging OH per nm², by the number of atoms", "Clusters of 2 atoms on hydroxylated monoclinic HfO₂(-111), with 2.3 terminal OH and 2.3 bridging OH per nm², by the metal", "Clusters of 2 Cu atoms, by the substrate"], "slab": "The slab was cut from the bulk crystal, with 3 trilayers, of which the lowest is held. Water was split on it, at places that were sought with the learned potential PET-MAD and ranked in r²SCAN+rVV10. Its back has the same ending, which is held too. Its cell has 126 atoms. A terminal OH can lean over to bridge two Hf at almost no change of energy, so an adsorbate can move it. On the like face of ZrO₂ every OH is bridging.", "method": "Plane-wave PAW DFT, with a dipole correction, a 2×2 k-mesh and 0.03 eV of Gaussian smearing, from which the energies are extrapolated to none. r²SCAN+rVV10 (cutoff 570 eV) chose the structures. PBEsol (510 eV) and rev-vdW-DF2 (510 eV) relaxed those again wherever they give a value, with no wider search. All are on r²SCAN+rVV10's lattice. HSE06+D3(BJ) (510 eV) gives single points on r²SCAN+rVV10's structures. In the DFT code each final energy had a search for lower electronic states with collinear spins, which doesn't try every magnetic order. There is no spin–orbit, zero-point or thermal term, and no vibrations were calculated. The free atom is in each method's lowest state, which needn't be the real atom's.", "search": "The learned potentials PET-MAD-S v1.6.0 and PET-OMat-S v1.0.0 (with D3) and a third one relaxed 406 random, grown and altered starts, some of them as deep as the lone adatom, and any that split or came within 4.3 Å of its periodic image was dropped. r²SCAN+rVV10 at 450 eV on a 1×1 k-mesh shifted off Γ began to relax 22 of their low structures, and went on with 9, of which 1 had the full settings. A potential also chose some of the relaxations' steps, but every structure here ends on DFT's own forces (at most 0.06 eV/Å, or 0.08 in the other relaxed methods). The lone adatom was relaxed from a structure that another search had found.", "definitions": "A cluster is heaped if an atom sits on top of others, or stands over 1.2 Å above one and clearly further from the slab, so an upright one counts. Any other is called flat, and can be tilted, puckered or even three-dimensional. Either may be a saddle. One under which a bond of the slab has parted counts apart, as reacted. Reactions, alloying and defects weren't searched for. But for their difference, the energies are of the lower of flat and heaped, and a positive binding is a gain.", "known_errors": "This method missed our own marks against measurements. In r²SCAN+rVV10, dimers' binding on metals had a median error of 47% (0.09 eV; always guessing the measured median gives 34%), too strong in 6 of 14, with the right sign in 10 of 11 changes over 0.1 eV. Lone atoms' binding, nearly all on metals, had a median error of 26% (0.53 eV; always guessing the measured median gives 15%), too strong in 21 of 26, with the right sign in 48 of 62 changes over 0.1 eV. Whether the flat cluster of six is the lower gave the observed wetting in 50 of 59 pairs, and wrongly said 'wets' in 9 and 'does not wet' in 0, while guessing that metals alone are wetted gets 50. No nitride, silica or passivated face was among these. A search of twice the effort from another seed, on 25 random pairs of this sort, ended over 0.1 eV lower for 8 of 129 structures and as much higher for 1 (by at most 1.2 eV, or 11% of that one's binding against free atoms). It found 6 forms that the first hadn't, and missed 3. With a denser mesh (and a metal one layer thicker) or a wider sheet, the binding per atom of 12 clusters of four against free atoms moved by at most 0.09 eV (2%). Heaped less flat moved by at most 0.11 eV (10% of its mean size), but for one case whose new search missed the lowest heap, by 2.0 eV.", "doubts": ["Some of these results are doubtful; see the notes after them."], "energies_eV": {"binding per atom, against lone adatoms": {"r²SCAN+rVV10": 0.96, "PBEsol": 1.02, "rev-vdW-DF2": 1.04, "HSE06+D3(BJ)": 0.96}, "binding of the last atom, against a lone adatom": {"r²SCAN+rVV10": 1.93, "PBEsol": 2.05, "rev-vdW-DF2": 2.08, "HSE06+D3(BJ)": 1.92}, "energy per atom over the bulk metal": {"r²SCAN+rVV10": 1.63, "PBEsol": 1.69, "rev-vdW-DF2": 1.44}, "binding per atom, against free atoms": {"r²SCAN+rVV10": 2.51, "PBEsol": 2.38, "rev-vdW-DF2": 2.15, "HSE06+D3(BJ)": 2.1}}, "agreement_on_the_sign": {"binding per atom, against lone adatoms": "all 4 methods agree"}, "forms_not_found": {"heaped": "Of the heaped structures that r²SCAN+rVV10 followed, 6 became flat and 1 reacted with the surface."}, "structures_in_r²SCAN+rVV10": {"surface_cell_ang": [[11.87, 0.0], [-4.94, 11.03]], "flat": {"shape": "a line", "raised_atoms": 0, "distances_between_neighbours_ang": [2.27], "each_atom's_nearest_in_the_slab_ang": ["O 2.01", "O 2.01"], "heights_over_the_clean_slab's_highest_atom_but_H_ang": [0.65, 0.66], "largest_move_of_a_slab_atom_but_H_ang": 0.45, "bader_charge_e": 0.15, "atoms'_Hirshfeld_moments_muB": [0.0, 0.0], "moment_of_the_cell_muB": 0.0, "highest_filled_and_lowest_empty_level_on_the_mesh_from_the_vacuum_eV": [-4.54, -2.14], "binding_within_the_cluster_lifted_off_and_frozen_eV": 2.22, "binding_of_that_frozen_cluster_to_the_slab_eV": 2.79, "distance_to_its_periodic_image_ang": 10.1, "atoms_from_its_middle_ang": ["Cu -0.94 0.64 -0.01", "Cu 0.94 -0.64 0.01"], "nearest_slab_atoms_ang": ["O -2.55 1.72 -0.53", "O 2.57 -1.69 -0.54", "O -0.57 1.87 -2.16", "H 3.35 -1.68 0.02", "H -3.29 1.89 0.06", "Hf -0.17 -0.24 -2.43", "O 1.86 0.36 -2.55", "H -3.65 -0.17 -0.82", "O 0.97 -2.07 -2.61", "O -1.42 -1.89 -1.86", "H 1.86 -3.72 -0.80"]}}, "states_in_HSE06+D3(BJ)": {"flat": {"moment_of_the_cell_muB": 0.0, "highest_filled_and_lowest_empty_level_on_the_mesh_from_the_vacuum_eV": [-4.86, -1.73]}, "clean slab": {"band_edges_from_the_vacuum_on_a_2x2_mesh_through_Gamma_eV": [-7.74, -1.76]}}, "lone_adatom": {"binding_against_the_free_atom_eV": {"r²SCAN+rVV10": 1.54, "PBEsol": 1.36, "rev-vdW-DF2": 1.11, "HSE06+D3(BJ)": 1.14}, "in_r²SCAN+rVV10": {"each_atom's_nearest_in_the_slab_ang": ["O 2.01, O 2.09"], "heights_over_the_clean_slab's_highest_atom_but_H_ang": [0.41], "largest_move_of_a_slab_atom_but_H_ang": 0.27, "bader_charge_e": 0.15, "atoms'_Hirshfeld_moments_muB": [0.5], "moment_of_the_cell_muB": 1.0, "highest_filled_and_lowest_empty_level_on_the_mesh_from_the_vacuum_eV": [-4.3, -2.93]}}, "free_atom's_unpaired_electrons": {"r²SCAN+rVV10": 1.0, "PBEsol": 1.0, "rev-vdW-DF2": 1.0, "HSE06+D3(BJ)": 1.0}, "bulk_metal_cohesive_energy_eV": {"r²SCAN+rVV10": 4.14, "PBEsol": 4.08, "rev-vdW-DF2": 3.6}, "clean_slab_in_r²SCAN+rVV10": {"band_edges_from_the_vacuum_on_a_2x2_mesh_through_Gamma_eV": [-7.01, -2.15]}, "notes_on_the_results": {"doubts": ["The lone adatom is only metastable. A separate search found one that stretches or opens a bond of the surface, and is more strongly bound by 0.25 eV in r²SCAN+rVV10 (14% of its binding)."]}, "run_times": ["relaxations with a learned potential, and not DFT, 5 runs (127 to 128 atoms): 1 to 15 s each on one shared H100.", "search for a cluster's structures on the learned potential PET-MAD-S v1.6.0, 2 runs (127 to 128 atoms): 469 to 1,094 s each on 8 vCPUs (AMD EPYC).", "search for a cluster's structures on the learned potential PET-OMat-S v1.0.0, 2 runs (127 to 128 atoms): 414 to 794 s each on 8 vCPUs (AMD EPYC).", "r²SCAN+rVV10 points of a first look at a cluster, in the DFT code, 11 runs (127 to 128 atoms): 160 to 386 s each on 8 vCPUs (AMD EPYC, Intel Xeon).", "r²SCAN+rVV10 points of a first look at a cluster (first steps chosen on PET-MAD-S v1.6.0, corrected to them), in the DFT code, 7 runs (127 to 128 atoms): 213 to 594 s each on 8 vCPUs (AMD EPYC, Intel Xeon).", "r²SCAN+rVV10 points of a first look at a cluster (first steps chosen on PET-OMat-S v1.0.0, corrected to them), in the DFT code, 7 runs (127 to 128 atoms): 220 to 364 s each on 8 vCPUs (AMD EPYC, Intel Xeon).", "r²SCAN+rVV10 points that relax a cluster (first steps chosen on PET-MAD-S v1.6.0, corrected to them), in the DFT code, 3 runs (128 atoms): 204 to 934 s each on 8 vCPUs (AMD EPYC, Intel Xeon).", "r²SCAN+rVV10 points that relax a cluster (first steps chosen on PET-OMat-S v1.0.0, corrected to them), in the DFT code, 4 runs (128 atoms): 228 to 1,488 s each on 8 vCPUs (AMD EPYC, Intel Xeon).", "r²SCAN+rVV10 points that relax a cluster, with the search for lower states (first steps chosen on PET-MAD-S v1.6.0, corrected to them), in the DFT code (128 atoms): 1,363 s on 16 vCPUs (Intel Xeon).", "search for a cluster's structures at the lone adatom's depth, on the learned potential PET-MAD-S v1.6.0 (128 atoms): 303 s on 16 vCPUs (AMD EPYC).", "search for a cluster's structures at the lone adatom's depth, on the learned potential PET-OMat-S v1.0.0 (128 atoms): 135 s on 16 vCPUs (Intel Xeon).", "r²SCAN+rVV10 points of a first look at a cluster (first steps chosen on PET-MAD-S v1.6.0, corrected to them), in the DFT code, 3 runs (128 atoms): 24 to 26 s each on one H100.", "r²SCAN+rVV10 points of a first look at a cluster (first steps chosen on PET-OMat-S v1.0.0, corrected to them), in the DFT code, 2 runs (128 atoms): 21 s each on one H100.", "r²SCAN+rVV10 points that relax a cluster (first steps chosen on PET-OMat-S v1.0.0, corrected to them), in the DFT code (128 atoms): 15 s on one H100.", "r²SCAN+rVV10 points that relax a cluster (first steps chosen on PET-MAD-S v1.6.0, corrected to them), in the DFT code (128 atoms): 19 s on one H100.", "PBEsol points that relax a cluster, with the search for lower states (first steps chosen on PET-MAD-S v1.6.0, corrected to them), in the DFT code (128 atoms): 779 s on 16 vCPUs (Intel Xeon).", "rev-vdW-DF2 points that relax a cluster, with the search for lower states (first steps chosen on PET-MAD-S v1.6.0, corrected to them), in the DFT code (128 atoms): 419 s on 16 vCPUs (Intel Xeon).", "HSE06+D3(BJ) single point, with no result as it ran out of memory: 1,808 s on 32 vCPUs (AMD EPYC).", "HSE06+D3(BJ) single point of a cluster on its slab, with the search for lower states, in the DFT code (128 atoms): 2,987 s on 60 vCPUs (AMD EPYC).", "r²SCAN+rVV10 single points of a cluster lifted off its slab, with the search for lower states, in the DFT code (2 atoms): 157 s on 8 vCPUs (Intel Xeon).", "r²SCAN+rVV10 relaxation of a clean slab (126 atoms): 1,119 s on 16 vCPUs (Intel Xeon).", "test of whether clusters break a slab's bonds, on the learned potential PET-MAD-S v1.6.0 (130 atoms): 886 s on 4 vCPUs (AMD EPYC).", "test of whether clusters break a slab's bonds, on the learned potential PET-OMat-S v1.0.0 (130 atoms): 661 s on 4 vCPUs (AMD EPYC).", "drawing of a cluster's random starts, 14 runs (127 to 132 atoms): 1 to 6 s each on 4 vCPUs (AMD EPYC, Intel Xeon).", "r²SCAN+rVV10 points that relax a cluster, in the DFT code, 4 runs (127 atoms): 168 to 392 s each on 8 vCPUs (AMD EPYC, Intel Xeon).", "r²SCAN+rVV10 points that relax a cluster, with the search for lower states, in the DFT code (127 atoms): 1,112 s on 16 vCPUs (Intel Xeon).", "PBEsol relaxation of a clean slab, 2 runs (126 atoms): 166 to 484 s each on 16 vCPUs (Intel Xeon).", "PBEsol points that relax a cluster, with the search for lower states, in the DFT code (127 atoms): 454 s on 16 vCPUs (Intel Xeon).", "rev-vdW-DF2 relaxation of a clean slab, 2 runs (126 atoms): 266 to 363 s each on 16 vCPUs (Intel Xeon).", "rev-vdW-DF2 points that relax a cluster, with the search for lower states, in the DFT code (127 atoms): 385 s on 16 vCPUs (AMD EPYC).", "HSE06+D3(BJ) single point of a cluster on its slab, with the search for lower states, in the DFT code (127 atoms): 83 s on one H200.", "r²SCAN+rVV10 points that relax a cluster, with the search for lower states, in the DFT code (127 atoms): 35 s on one H100.", "PBEsol points that relax a cluster, with the search for lower states, in the DFT code (127 atoms): 36 s on one H100.", "rev-vdW-DF2 points that relax a cluster, with the search for lower states, in the DFT code (127 atoms): 41 s on one H100.", "HSE06+D3(BJ) single point of a cluster on its slab, with the search for lower states, in the DFT code (127 atoms): 131 s on one H100.", "r²SCAN+rVV10 single point of a clean slab, with the search for lower states, in the DFT code (126 atoms): 700 s on 16 vCPUs (Intel Xeon).", "r²SCAN+rVV10 states of a free atom in the DFT code (1 atoms): 40 s on 8 vCPUs (AMD EPYC).", "r²SCAN+rVV10 relaxation of a bulk metal in the DFT code (1 atoms): 10 s on 8 vCPUs (AMD EPYC).", "r²SCAN+rVV10 single point of a clean slab, for its band edges, in the DFT code (126 atoms): 10 s on one H200.", "PBEsol single point of a clean slab, with the search for lower states, in the DFT code (126 atoms): 386 s on 16 vCPUs (Intel Xeon).", "PBEsol states of a free atom in the DFT code (1 atoms): 11 s on 8 vCPUs (AMD EPYC).", "PBEsol relaxation of a bulk metal in the DFT code (1 atoms): 8 s on 8 vCPUs (AMD EPYC).", "rev-vdW-DF2 single point of a clean slab, with the search for lower states, in the DFT code (126 atoms): 333 s on 16 vCPUs (Intel Xeon).", "rev-vdW-DF2 states of a free atom in the DFT code (1 atoms): 20 s on 8 vCPUs (AMD EPYC).", "rev-vdW-DF2 relaxation of a bulk metal in the DFT code (1 atoms): 8 s on 8 vCPUs (AMD EPYC).", "HSE06+D3(BJ) single point of a clean slab, with the search for lower states, in the DFT code (126 atoms): 95 s on one H200.", "HSE06+D3(BJ) states of a free atom in the DFT code (1 atoms): 29 s on 8 vCPUs (AMD EPYC).", "HSE06+D3(BJ) single point of a clean slab, for its band edges, in the DFT code (126 atoms): 20 s on one H200."]}